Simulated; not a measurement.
{"film": "amorphous In–Mg–Zn oxide (In:Mg:Zn = 3:1:2)", "defect": "an oxygen vacancy", "series": "Oxygen vacancies in amorphous In–Mg–Zn oxide (In:Mg:Zn = 3:1:2), from site to site", "method": "Plane-wave PAW DFT in our DFT code, at the one k-point (¼, ¼, ¼) and at the film's own fixed lattice. r²SCAN found the structures, with the middle of a smooth cutoff at 330 eV in the searches and then at 540 eV. HSE06, DD-PBE0 and HISS are single points at those structures, at 510 eV. DD-PBE0 has 1/ε∞ = 0.265 of exact exchange, by the film's calculated ε∞, and HISS is a double range-separated hybrid. An even number of electrons was relaxed without spin, and then tested for a lower magnetic state in r²SCAN, but in the hybrids only at saddles with a narrow gap. \"HSE06, relaxed\" is no single point, but has each structure converged again in HSE06. At each charge DFT relaxed starting structures about the site, and for a full shell that stayed there a learned potential proposed more. The lowest form at the site was taken, which needn't be the lowest in the cell. Where hops were searched, it then settled, step by step, into any lower minimum that it reaches with its electrons kept, either over less than 0.2 eV or, if that minimum is no hop away, by a way no higher than its lowest hop. Values are for the settled form unless they say otherwise. A vacancy lies at that O site of the perfect film which is left over when all O are matched to those by the least movement, so it can move while trapped electrons stay on some of the same metals. An ionised one often settles at another site, and its main level then includes that move. Annealing, which wasn't done, would let an ionised one find lower sites and the glass close up further about it, and so raise its levels. Where no other start held two electrons, some moved metals or an O by 1 to 3 Å to make room for them, and how fast such a form arises is unknown. A hop moves an O or H by over 1.5 Å to another site, or changes what an H is bonded to. It keeps any trapped electrons at every minimum and saddle on its way, and in r²SCAN has a barrier back of at least 0.15 eV. Its barrier is r²SCAN's highest saddle over the start, with no zero-point energy or correction for images. Where it has several, those within 0.1 eV of that one were tested too, and some lower ones, as where its prefactor is large. Its rate adds the waiting time over any of them that lengthens the wait by a quarter or more in some method. An untested one may still be the slowest. A rate is along that one way, and counts no time in any minimum but the start. A hop's end may fall further. A single hop may be undone, so these aren't the activation energies of diffusion. Climbing-image nudged elastic bands (NEBs) ran towards the likeliest neighbouring minima. A saddle was sought at each hump, and any that converged was relaxed down both sides, until saddles, or NEBs with no hump, joined the two ends, or a few rounds had run. The lowest hops found are given, with each sort of end in turn. Rates are from harmonic transition-state theory with quantum modes and no thermal expansion, times Skodje and Truhlar's tunnelling factor for a parabolic barrier. A prefactor is one saddle's rate divided by exp(−barrier/kT), so it includes the zero-point energy, which the barrier leaves out. Every method's rate has r²SCAN's prefactor, in which any other mode within 15 cm⁻¹ of zero counts as 15. The modes are the whole cell's, at the lower cutoff. Structures and charges are r²SCAN's. A metal counts as bonded to O and to H within 2.65 and 2.45 Å for In, 2.65 and 2.45 Å for Mg and 2.5 and 2.25 Å for Zn. A bond to O is broken or made if it passes that by 0.15 Å on both sides. Coordinates are in Å from the O, the vacant site, the H or the middle of two H.", "film's_making": "The film is modelled by 6 cubic and periodic cells of 162 atoms, with no surface and no hydrogen of their own. They're fully oxidised (In at +3, Mg at +2, Zn at +2), so no cation dopes them, and they have no carriers. A learned potential cooled each from a melt, at 30 K/ps from 1,900 to 700 K, at no pressure. Its cations began mixed at random, and cells so small can't show whether they would separate. 1 more of this film's cells was dropped for beginning to crystallise. r²SCAN relaxed the cells to zero pressure, though a cube keeps a shear stress, mostly of 1 to 2 GPa, and aged them: it put a vacancy (neutral, and +2) or a proton at each O, or a hydride beside each metal atom, relaxed, undid that and relaxed again, and kept forms that were over 0.04 eV lower with no O–O or metal–metal bond. A wider search can still find lower ones. A sputtered or ALD film isn't made so, and its structure may differ.", "known_errors": "A random sample of defects was repeated, across some tens of amorphous oxides of In or Sn with various other cations. At the same structures, 55 r²SCAN barriers differed in VASP by 0.04 eV (root mean square; 5% of their mean). Against the RPA at the same structures, 227 barriers differed by 14% of their mean in r²SCAN, 8% in HSE06, 7% in DD-PBE0 and 18% in HISS (root mean squares). On average r²SCAN's were 7% lower, and HISS's 7% higher. The following tests are of the same methods in amorphous In–Ga–Zn oxides, and not in this film. At 34 sites r²SCAN's search was repeated with twice the effort and another seed. Of their 50 lowest barriers, 37 stayed within 0.05 eV. The rest moved by a median of 24%, and three several-fold, mostly as the defect began in another form. At the full cutoff and with opposite finite differences, 12 hops' r²SCAN prefactors moved by 0.08 of a decade (root mean square; 20%), but the harmonic approximation itself wasn't tested. Converged again in cells eight times as large, in r²SCAN at the lower cutoff, 61 barriers moved by 0.10 eV (root mean square; 12% of their mean), and most where the defect rearranges the film widely. Nine more had saddles whose filled level lay over r²SCAN's conduction edge or within 0.3 eV of it, and at least four of those ionised. Even with their electrons kept at the defect, the nine fell by 25% on average (17% in HSE06 at those structures), and two by over 75%. ", "lab_check": "Nothing that this method gives for defects in this film has been checked against measurements. Against six measured amorphous oxides with Sn or Mg, HSE06's gaps were on average 31% too narrow, and HISS's and DD-PBE0's 12 and 15% off (root mean squares). What follows is of the same method in oxides of In, Ga and Zn alone. We found no measured barrier or rate that is known to be this defect's, so these values are unchecked. Models of films' anneals and transistors' drift that were built on like calculations have missed their tests against measurements.", "cell": {"atoms": "In36 Mg12 Zn24 O90", "side_Å": 12.83, "film's_density_g/cm³": 5.93}, "site": "cell 4, site 130 (In3Mg), an O that was chosen at random, apart from its cell's others, but its defect then led to a lower form of the cell, in which it needn't be a typical one", "charges": [{"charge": "+2", "start": {"vacant_O_site_in_the_perfect_film,_which_isn't_the_chosen_one": {"its_metals_(and_how_many_O_each_has)": "Zn at 2.00 Å (4 O), Mg at 2.02 Å (4 O), Zn at 2.13 Å (4 O), In at 2.24 Å (6 O)", "Bader_charge_e": -1.38, "electron's_potential_energy_over_the_mean_at_O_eV": 0.23}}, "search": "16 relaxations at neighbouring places, 32 NEBs and 34 saddles", "hops": [{"hop": "the vacancy moves", "saddles_on_the_way": 1, "film's_change": {"furthest_move": "O by 1.91 Å", "move_over_0.5_Å": "3 O and 2 Zn", "bonds_broken": "2 In–O and 2 Zn–O", "bonds_made": "2 In–O and 3 Zn–O"}, "saddle": {"its_unstable_mode_moves_most": "O", "moving_O's_metals": "In at 2.03 Å (5 O), In at 2.07 Å (5 O), Zn at 2.13 Å (4 O)", "atoms_within_3.5_Å_of_the_moving_O_xyz": "O 0.00 0.00 0.00; In 1.60 -0.79 0.97; In -1.23 0.92 -1.38; Zn -1.45 -1.28 0.89; O 0.12 -2.51 0.86; O -2.59 -0.42 -0.47; O 1.45 2.51 0.08; In 1.25 -1.17 -2.46; O -0.81 -0.53 -2.91; O 2.26 0.85 -2.28; Zn -0.06 3.28 0.78; O 1.56 0.07 3.01", "imaginary_wavenumber_cm⁻¹": 121}, "end": {"metals_about_the_emptied_site": "In3Zn"}, "end_over_the_start_eV": {"r²SCAN": 0.6, "HSE06": 0.71, "DD-PBE0": 0.75, "HISS": 0.99, "HSE06, relaxed": 0.7}, "barrier_eV": {"r²SCAN": 0.87, "HSE06": 0.98, "DD-PBE0": 1.0, "HISS": 1.16, "HSE06, relaxed": 0.98}, "barrier's_range_across_methods": {"eV": 0.29, "percent_of_their_mean": 29}, "zero-point_change_eV": -0.05, "rates": {"100 °C": {"prefactor_THz": 38.0, "log10_of_the_rate_per_second": {"r²SCAN": 1.9, "HSE06": 0.4, "DD-PBE0": 0.1, "HISS": -2.0, "HSE06, relaxed": 0.4}, "range_in_decades": 3.9}, "250 °C": {"prefactor_THz": 32.0, "log10_of_the_rate_per_second": {"r²SCAN": 5.1, "HSE06": 4.1, "DD-PBE0": 3.9, "HISS": 2.4, "HSE06, relaxed": 4.1}, "range_in_decades": 2.8}, "400 °C": {"prefactor_THz": 29.0, "log10_of_the_rate_per_second": {"r²SCAN": 7.0, "HSE06": 6.2, "DD-PBE0": 6.0, "HISS": 4.8, "HSE06, relaxed": 6.2}, "range_in_decades": 2.2}}}, {"hop": "the vacancy moves", "saddles_on_the_way": 1, "film's_change": {"furthest_move": "O by 2.65 Å", "move_over_0.5_Å": "2 O, 1 Mg, 1 Zn and 1 In", "bonds_broken": "1 In–O, 1 Mg–O and 1 Zn–O", "bonds_made": "1 Mg–O and 1 Zn–O"}, "saddle": {"its_unstable_mode_moves_most": "O", "moving_O's_metals": "Zn at 1.87 Å (4 O), In at 2.11 Å (5 O), Mg at 2.29 Å (6 O)", "atoms_within_3.5_Å_of_the_moving_O_xyz": "O 0.00 0.00 0.00; Zn -1.66 0.23 -0.83; In 1.67 1.00 -0.82; Mg -1.10 -1.32 1.52; Mg -0.10 2.01 1.78; O 0.90 -1.87 1.78; O -2.68 -0.12 0.85; O 1.76 1.89 1.17; O -0.91 0.51 2.66; O 0.53 1.35 -2.51; O 2.84 -0.60 0.05; In 1.74 -2.46 -0.01; In 2.39 -0.10 2.08; O -2.20 -1.27 -2.14", "imaginary_wavenumber_cm⁻¹": 166}, "end": {"metals_about_the_emptied_site": "In2MgZn2"}, "end_over_the_start_eV": {"r²SCAN": 0.38, "HSE06": 0.34, "DD-PBE0": 0.35, "HISS": 0.44, "HSE06, relaxed": 0.32}, "barrier_eV": {"r²SCAN": 1.12, "HSE06": 1.05, "DD-PBE0": 1.05, "HISS": 1.06, "HSE06, relaxed": 1.04}, "barrier's_range_across_methods": {"eV": 0.08, "percent_of_their_mean": 8}, "zero-point_change_eV": 0.01, "rates": {"100 °C": {"prefactor_THz": 6.6, "log10_of_the_rate_per_second": {"r²SCAN": -2.3, "HSE06": -1.3, "DD-PBE0": -1.3, "HISS": -1.6, "HSE06, relaxed": -1.2}, "range_in_decades": 1.1}, "250 °C": {"prefactor_THz": 7.2, "log10_of_the_rate_per_second": {"r²SCAN": 2.1, "HSE06": 2.8, "DD-PBE0": 2.8, "HISS": 2.6, "HSE06, relaxed": 2.9}, "range_in_decades": 0.8}, "400 °C": {"prefactor_THz": 7.5, "log10_of_the_rate_per_second": {"r²SCAN": 4.5, "HSE06": 5.0, "DD-PBE0": 5.0, "HISS": 4.9, "HSE06, relaxed": 5.1}, "range_in_decades": 0.6}}}, {"hop": "the vacancy moves", "saddles_on_the_way": 4, "film's_change": {"furthest_move": "O by 2.59 Å", "move_over_0.5_Å": "6 O, 2 In, 4 Zn and 1 Mg", "bonds_broken": "7 In–O, 2 Mg–O and 4 Zn–O", "bonds_made": "4 In–O, 2 Mg–O and 3 Zn–O"}, "saddle": {"its_unstable_mode_moves_most": "O", "moving_O's_metals": "In at 2.00 Å (5 O), In at 2.03 Å (5 O), In at 2.18 Å (6 O)", "atoms_within_3.5_Å_of_the_moving_O_xyz": "O 0.00 0.00 0.00; In -0.19 -1.20 1.58; In -0.72 0.88 -1.68; In 1.82 1.19 0.21; O 1.52 0.92 -1.97; O 1.73 0.21 2.06; O -2.51 1.46 -0.44; O 3.06 -0.93 -0.25; O 1.52 -2.57 1.61; Mg 2.14 -2.52 -1.03; O -1.50 -2.92 1.16; Mg -2.67 1.59 1.59; O -2.53 -2.11 -1.18", "imaginary_wavenumber_cm⁻¹": 28}, "end": {"metals_about_the_emptied_site": "In3Mg"}, "end_over_the_start_eV": {"r²SCAN": 0.92, "HSE06": 1.0, "DD-PBE0": 1.02, "HISS": 1.22, "HSE06, relaxed": 0.98}, "barrier_eV": {"r²SCAN": 1.18, "HSE06": 1.4, "DD-PBE0": 1.44, "HISS": 1.76}, "barrier's_range_across_methods": {"eV": 0.58, "percent_of_their_mean": 40}, "zero-point_change_eV": -0.16, "other_saddles_that_slow_it": [{"over_r²SCAN's_highest_eV": {"r²SCAN": -0.13, "HSE06": -0.25, "DD-PBE0": -0.26, "HISS": -0.4}, "imaginary_wavenumber_cm⁻¹": 146, "zero-point_change_eV": -0.08, "prefactor_THz": {"100 °C": 1000.0, "250 °C": 810.0, "400 °C": 740.0}}, {"over_r²SCAN's_highest_eV": {"r²SCAN": -0.18, "HSE06": -0.29, "DD-PBE0": -0.3, "HISS": -0.38}, "imaginary_wavenumber_cm⁻¹": 69, "zero-point_change_eV": -0.12, "prefactor_THz": {"100 °C": 7200.0, "250 °C": 4900.0, "400 °C": 4100.0}}], "rates": {"100 °C": {"prefactor_THz": 110000.0, "log10_of_the_rate_per_second": {"r²SCAN": 0.6, "HSE06": -1.9, "DD-PBE0": -2.4, "HISS": -6.8}, "range_in_decades": 7.4}, "250 °C": {"prefactor_THz": 61000.0, "log10_of_the_rate_per_second": {"r²SCAN": 4.7, "HSE06": 3.2, "DD-PBE0": 2.8, "HISS": -0.2}, "range_in_decades": 4.9}, "400 °C": {"prefactor_THz": 48000.0, "log10_of_the_rate_per_second": {"r²SCAN": 6.9, "HSE06": 5.9, "DD-PBE0": 5.6, "HISS": 3.5}, "range_in_decades": 3.5}}, "notes": ["At the saddle, a run in relaxed HSE06 failed.", "Its prefactor is unusually large, as the modes are much softer at the saddle. The harmonic rate may be too high.", "Its rates count the other saddles given too, while the barrier and the prefactor beside them are those of r²SCAN's highest alone. A height over it is from single points at both saddles, as the search left them, with spin tested only at a narrow gap."]}]}, {"charge": "0", "start": {"vacant_O_site_in_the_perfect_film": {"its_metals_(and_how_many_O_each_has)": "Mg at 2.04 Å (4 O), In at 2.18 Å (6 O), In at 2.20 Å (6 O), In at 2.23 Å (5 O)", "Bader_charge_e": -1.37, "electron's_potential_energy_over_the_mean_at_O_eV": -0.03}, "trapped_electrons": {"of_the_highest_filled_level": "In with 4 O has 18% (and gains 0.65 e), In with 5 O has 10% (and gains 0.34 e)", "closest_of_those_metals": "In–In at 2.81 Å, against 3.12 in the perfect film"}}, "search": "10 relaxations at neighbouring places, 9 NEBs and 16 saddles", "ionising": "It can give electrons to the conduction band.", "hops": "None with a converged saddle and its electrons trapped all the way was found within about 3.5 eV, which doesn't show that there is none.", "notes": ["The search went on past any minimum in which its electrons stayed on the same two metals, or in the same lone pair of a Sn, Sb or Ge, and counted that as its own site."]}], "note_on_the_runs": "A run of rough relaxations has up to four, with the time of all and the steps of the longest.", "run_times": ["rough r²SCAN relaxations of a search, in our DFT code, 16 runs (161 atoms): 101 to 1,017 s each on 4 vCPUs (AMD EPYC, Intel Xeon).", "rough r²SCAN bands, with their saddles and descents, in our DFT code, 92 runs (161 atoms): 123 to 3,805 s each on 4 vCPUs (AMD EPYC, Intel Xeon).", "r²SCAN saddle search and single point, in our DFT code, 3 runs (161 atoms): 376 to 648 s each on 8 vCPUs (Intel Xeon).", "single points in HSE06, DD-PBE0, HISS, with the search for lower states, in our DFT code, 6 runs (161 atoms): 43 to 52 s each on one H100.", "HSE06 saddle search and single point, in our DFT code, 2 runs (161 atoms): 31 to 33 s each on one H100.", "r²SCAN relaxation and single point, in our DFT code, 4 runs (161 atoms): 158 to 450 s each on 8 vCPUs (AMD EPYC, Intel Xeon).", "HSE06 relaxation and single point, in our DFT code, 3 runs (161 atoms): 21 to 22 s each on one H100.", "the whole cell's rough r²SCAN force constants, by finite differences, in our DFT code, 7 runs (161 atoms): 177 to 220 s each on one H100.", "single points in r²SCAN, HSE06, DD-PBE0, HISS, with the search for lower states, in our DFT code, 4 runs (161 atoms): 43 to 56 s each on one H100."]}